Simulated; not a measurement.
{"what": "One O atom of 25 eV hits bare monoclinic HfO₂(-111), along the normal, as an ion from a plasma would", "aimed_at": "a point 0.1 Å from the highest Hf atom", "series": "Other records change one of the energy, the projectile, the angle, the aim and the surface.", "method": "Born–Oppenheimer dynamics on r²SCAN forces from plane-wave PAW DFT in VASP, at a cutoff of 400 eV, with the PAW files O_GW_new and Hf_sv_GW, the Γ point, Gaussian smearing of 0.08 eV and no dipole correction. Our script moved the atoms by velocity Verlet, with a varying time step. The slab was relaxed in r²SCAN, to forces of 0.03 eV/Å, and starts at rest, with no thermal or zero-point motion. The O arrives as a neutral atom with 25 eV far from the surface, and stands for an ion that has been neutralised on its way in. It starts spin-polarised, and the total spin is free to change. A lower spin is tried as it nears an atom, and is taken once it's the lower state, with the difference going into the projectile's motion. The atoms at the slab's back are on weak springs, with friction and a mass of at least 16 daltons, so that they take up the shock as a deep solid would. Atoms over 4.6 Å to the side of the first contact have a weaker friction, which takes up what would have spread sideways, unless the projectile has touched them or they're off their sites. Spin-polarised states are tried as atoms come loose. They're also tried every 70 steps while a bond is broken. From 48 fs on, up to 32 more trials come every four steps while a recoil of B, C, N, O, S, Se, Mo or W that has been torn from its bonds has no moment, or has come back with a high spin (when a lower one is tried), and up to 20 of them every ten steps while a bond is broken and there's no spin. A torn recoil counts as loose. If a trial's state is lower, and the atom or group that gains the moment is loose, that gets the difference back as motion, having been pulled back by too high a state. Otherwise the difference is lost. Whatever comes clear of the slab is taken out of the cell, and its energy is corrected for the rest of its way by calculating it and the slab apart. The run ends 60 fs after the last atom had 1 eV or was on its way out, or at a limit of time or steps. It goes on for up to 510 fs after the hardest collision while a halogen, or a projectile heavier than He, is driven in and most of the energy is potential, since it may then rebound. If a bond has changed, an atom other than H is over 2 Å from its place, or the slab has gained or lost an atom, it's then relaxed with its back held, which is a sudden quench.", "surface": "The slab was cut from the bulk crystal, with 3 trilayers, of which the lowest is held. Its back is bare and relaxed. For this impact it was thickened by 3.2 Å of its crystal. The cell is Hf₄₈O₉₆, over 131 Å², and 12.0 Å thick. Here only 27 atoms count as its back, and the rest are free.", "known_errors": "This is one trajectory, and no yield or mean. The first collision changes smoothly with the aim and the energy, but what leaves and what damage stays can change wholly with a shift of a few tenths of an Å, as a real surface's vibrations would bring. The surface is undamaged, where one under a plasma is soon disordered. The electrons stay in their ground state, so an ion's neutralisation energy and any heating of the electrons are left out. Along the part of its path that lies no more than 1 Å outside the slab, Lindhard and Scharff's formula puts the projectile's loss to them at 0.7 eV (3% of its energy), which is only a rough guide for so slow an atom, and ignores the slab's gap, which should lessen it. A real atom needs spin–orbit coupling to change its total spin, and so may well keep it through a collision in which this one loses it. The usual cells' sizes and frictions were tested with the learned potential NEP89 and a ZBL repulsion, on 780 impacts of Ar at 25 to 75 eV on 13 surfaces, against cells of about 800 to 1,500 atoms, which for the amorphous ones were wider but no deeper. The projectile's fate was the same in 97%, and the energy that it kept differed by a mean 0.4% of the impact's. Where either cell lost an atom off its top, both lost as many in about 70%. The counts of broken bonds differed by 28% of their mean. This sort of impact hasn't been checked against measurements.", "depths": "Depths count down from the host's top, which is the highest atom of its own elements in the slab at rest, outside any loose molecule, and are negative above that. Bonds are judged by distance.", "first_atoms_near_the_line_of_flight_in_r²SCAN": [{"atom": "O", "depth_Å": 0.0, "off_the_line_by_Å": 1.69, "bonded_to": "2 Hf", "its_shortest_bond_Å": 1.97, "Bader_charge_e": -1.19}, {"atom": "Hf", "depth_Å": 0.9, "off_the_line_by_Å": 0.1, "bonded_to": "6 O", "its_shortest_bond_Å": 1.97, "Bader_charge_e": 2.62}, {"atom": "O", "depth_Å": 2.5, "off_the_line_by_Å": 1.15, "bonded_to": "3 Hf", "its_shortest_bond_Å": 2.0, "Bader_charge_e": -1.28}, {"atom": "O", "depth_Å": 2.18, "off_the_line_by_Å": 1.94, "bonded_to": "4 Hf", "its_shortest_bond_Å": 2.11, "Bader_charge_e": -1.36}], "the_hardest_collision": {"about": "The step with the greatest force on the projectile, before anything had left. Its potential energy counts from the slab at rest and the projectile far away, and is a single point in each method on r²SCAN's structures.", "fs": 18.3, "depth_Å": -0.29, "nearest_atom": "Hf", "distance_Å": 1.22, "r²SCAN_force_eV_per_Å": 98.0, "the_projectile's_kinetic_energy_eV": 0.64, "potential_energy_eV": {"r²SCAN": 22.47, "r²SCAN+rVV10": 22.38, "PBEsol": 21.32, "RPBE": 22.91}, "the_methods'_spread": "1.59 eV, which is 6% of the impact's energy"}, "starting_structure": {"about": "36 atoms at and beneath the first contact, relaxed in r²SCAN. All places are in Cartesian Å, with x and y from the aim, and z from the host's top. The line of flight crosses x = y = 0 at z = -0.90.", "cell": [[11.87, 0.0, 0.0], [-4.945, 11.033, 0.0], [0.0, 0.0, 26.0]], "r²SCAN_gap_on_these_k-points_eV": 4.42, "atoms": ["O 1.43 -0.90 0.00", "O -4.18 2.77 0.00", "O -1.24 1.86 -0.44", "O 4.37 -1.82 -0.44", "O -1.31 -1.90 -0.56", "O 4.96 1.78 -0.56", "Hf -0.09 -0.03 -0.90", "O 1.19 1.65 -0.96", "O 1.31 -3.39 -1.17", "O -4.29 0.29 -1.17", "O 1.97 3.97 -1.17", "Hf -0.04 3.39 -1.18", "Hf -0.71 -3.96 -1.18", "Hf 2.51 -1.72 -1.43", "Hf -3.09 1.96 -1.43", "Hf -3.16 -1.50 -1.48", "Hf 3.10 2.18 -1.48", "O 3.52 0.17 -1.97", "O -2.08 3.85 -1.97", "O -2.74 -3.51 -1.97", "O -1.94 0.07 -2.18", "O 3.67 -3.60 -2.18", "O 0.83 -0.79 -2.50", "O 0.01 3.03 -3.14", "O -0.65 -4.32 -3.14", "O 2.71 2.11 -3.54", "O -3.55 -1.57 -3.54", "O 2.85 -1.68 -3.76", "O -2.75 2.00 -3.76", "Hf 3.87 0.24 -4.08", "O -1.13 -1.82 -4.22", "Hf -2.24 0.02 -4.30", "Hf 0.82 -1.23 -4.49", "O -0.31 0.59 -4.62", "Hf 0.96 2.17 -4.77", "O 2.11 0.34 -5.28"]}, "run_times": ["r²SCAN relaxation in VASP (144 atoms): 2,528 s on 32 vCPUs (Intel Xeon).", "single points of a free atom or molecule in VASP, in several spin states (r²SCAN) (1 atoms): 85 s on 16 vCPUs (AMD EPYC).", "a leg of a r²SCAN trajectory in VASP, 6 runs (145 atoms): 3,884 to 8,104 s each on 32 vCPUs (AMD EPYC, Intel Xeon).", "single points in VASP (r²SCAN, r²SCAN+rVV10, PBEsol, RPBE), 2 runs (144 to 145 atoms): 541 to 798 s each on 32 vCPUs (AMD EPYC, Intel Xeon).", "single points of a free atom or molecule in VASP, in several spin states (r²SCAN, r²SCAN+rVV10, PBEsol, RPBE) (1 atoms): 234 s on 16 vCPUs (AMD EPYC).", "r²SCAN relaxation in VASP, after an impact (144 atoms): 2,943 s on 32 vCPUs (Intel Xeon).", "r²SCAN single point in VASP, with Bader's charges by critic2 (144 atoms): 340 s on 32 vCPUs (Intel Xeon)."]}